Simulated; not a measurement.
{"formula": "Sb16Se3", "space_group": "R-3m", "property": "pair of antisites", "of": {"defect": "Sb and Se on each other's sites", "charge": 0}, "method": {"name": "r²SCAN+rVV10 supercell, relaxed in a fixed cell", "program": "dft", "known_error": "It wasn't checked against measurement; in our tests larger cells changed it by up to 0.52 eV, and may change it by more where the two atoms aren't neighbours or leave their sites."}, "notes": ["Two nearby atoms of unlike elements, from among Sb and Se, were exchanged in a supercell of 76 atoms that repeats every 8.5 Å, and all atoms were relaxed in the fixed cell.", "An element's sites are numbered in the order in which the structure lists them.", "The values leave out spin–orbit coupling."], "caution": "The crystal's structure or ground state is in some doubt; see the notes after the results.", "structure": {"cell": {"a": 4.266, "c": 107.559}, "sites": [["Sb", "6c", 0, 0, 0.0515], ["Sb", "6c", 0, 0, 0.1021], ["Sb", "6c", 0, 0, 0.1595], ["Sb", "6c", 0, 0, 0.2096], ["Sb", "6c", 0, 0, 0.2675], ["Sb", "6c", 0, 0, 0.3173], ["Sb", "6c", 0, 0, 0.4211], ["Sb", "6c", 0, 0, 0.4713], ["Se", "3a", 0, 0, 0], ["Se", "6c", 0, 0, 0.3628]], "relaxed_in": "r²SCAN+rVV10", "starting_structure": "a guess, made by putting other elements into another crystal's structure, and relaxing or resizing it with learned potentials"}, "values": {"energy_to_exchange_two_nearby_atoms_eV": 0.4}, "ground_state": {"method": "r²SCAN+rVV10", "program": "dft", "energy_above_hull_meV_per_atom": 13, "magnetic_order": "none"}, "notes_on_the_results": {"notes": ["The cheapest pair is Sb1–Se2 (3.41 Å), whose exchange takes 0.40 eV.", "The mean distance to the atoms that were nearest to each site goes from 2.91 to 2.79 Å with Se on Sb1's site (3 Sb) and from 2.85 to 2.99 Å with Sb on Se2's site (3 Sb).", "A learned potential (PET-OMat) gave DFT its first guesses, and found no other low minimum by pushing the atoms around this pair, leaving aside any in which it goes back. Also relaxed: Sb5–Se2 (4.62 Å), 0.01 eV higher; Sb7–Se2 (6.27 Å), 0.04 eV higher; Sb5–Se1 (7.49 Å), 0.31 eV higher; Sb1–Se1 (5.54 Å), 0.38 eV higher; Sb6–Se2 (2.85 Å), 0.61 eV higher. Part of that comparison is only on the relaxation's coarser k-points. A further pair was relaxed only with that potential, which puts Sb6–Se1 (3.01 Å) higher, though it can misrank them. The relaxation kept any symmetry that the pair has, which may be all that stops its atoms from going back.", "The remaining notes are on the crystal's structure and ground state.", "The ground state's bands, in r²SCAN+rVV10, touch or overlap only slightly, and that functional can close a real gap."]}, "run_times": {"this_property": ["The learned potential PET-OMat, relaxations of a supercell with an antisite pair (76 atoms, 7 defect positions): 25 s on 16 vCPUs (Intel Xeon).", "r²SCAN+rVV10 relaxation in a fixed cell, 7 runs (76 atoms, 16 k-points): from 67 s (6 steps) to 6.5 min (11 steps) on 16 vCPUs, summing to 30 min.", "r²SCAN+rVV10 single point, 5 runs: from 25 s (19 atoms, 400 k-points) to 8.9 min (76 atoms, 100 k-points) on 16 vCPUs (Intel Xeon), summing to 27 min.", "r²SCAN+rVV10 single point (19 atoms, 64 k-points): 26 s on 4 vCPUs (Intel Xeon).", "Together these used 15 vCPU-hours.", "Its runs, timed or not, include those on the perfect crystal."]}}